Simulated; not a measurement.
{"property": "how strain changes a point defect's energies", "host": "zinc-blende InP", "formula": "InP", "defect": "N on a site of P paired with an interstitial H", "symbol": "N_P–H_i", "method": "Plane-wave PAW DFT, in a supercell of 256 sites with one k-point away from Γ, Gaussian smearing of 0.01 eV and no symmetry, at 0 K and without vibrations, dispersion or spin–orbit coupling. Each charge starts from its own lowest site, structure and spin, which a search of many sites, rebonded shapes and random moves had found in r²SCAN and HSE06, without strain and with an older build. HSE06 relaxed the atoms to 0.005 eV/Å without strain, and to 0.01 at each strain of the series. DD-r²SCAN and r²SCAN each moved the atoms again, without strain. Each method has its own lattice and elastic constants, and its cutoff's middle is 510 eV in HSE06, 570 eV in DD-r²SCAN and 570 eV in r²SCAN. DD-r²SCAN is a dielectric-dependent global hybrid on r²SCAN, whose 10.3% of exact exchange is the inverse of r²SCAN's optical permittivity. Each relaxed cell was searched for lower electronic states, with an open shell's net spin held. A strained one starts from the unstrained structure and magnetic order, so another form may come lower under strain. Dipoles come from the stress less the perfect supercell's, averaged over the defect's own symmetry. Charged formation energies have Kumagai and Oba's correction, with r²SCAN's static permittivity and its slope in the strain. Their dipoles take the band edge's own slope, in place of the program's estimated offset.", "known_error": "Against measurements, and as a share of their mean size, HSE06 missed the volumes of 12 dopants in Si, Ge, GaAs and diamond by 20% on average, the pressure shifts of 16 levels in Si, Ge, GaAs and InP by 19%, and the traceless dipoles of 6 defects in Si and diamond by 26%, with every clear sign right. Most of those levels' shifts are largely the band's own. No other host was checked, and so no oxide or nitride.", "definitions": "Strain and stress are positive in tension. The conventional cell's a lies along x and its b in the plane of x and y, and tensors are listed as xx, yy, zz, yz, xz and xy. The elastic dipole is minus the formation energy's slope in the strain, with the atoms' chemical potentials fixed. The relaxation volume is that energy's slope in the pressure, where 1 Å³ is 6.24 meV/GPa. It's the crystal's change of volume at a fixed number of sites. An atom's listed neighbours are only its nearest, and may leave out bonds that are over about a tenth longer. A charged defect's values depend on where its electrons go, and have the Fermi level tied to the valence band's top unless they name the conduction band. Where a strain splits either edge, dipoles and slopes take its mean, while the series takes the highest valence state and the lowest conduction one. Under biaxial strain the crystal is a film on the named plane with a free face, and under uniaxial stress a bar along the named direction with free sides, both by linear elasticity. Slopes are for the printed orientation under each equivalent plane or direction. The series takes at each sign the one that lowers the energy most, as if the defect could turn. Each charge is oriented and turned by itself, so the difference of two charges' printed slopes needn't be a level's.", "notes": [], "host_crystal": {"space_group": "F-43m", "a_b_c_Å": {"HSE06": [5.902, 5.902, 5.902], "DD-r²SCAN": [5.892, 5.892, 5.892], "r²SCAN": [5.907, 5.907, 5.907]}, "volume_per_atom_Å3": {"HSE06": 25.7, "DD-r²SCAN": 25.57, "r²SCAN": 25.76}, "bulk_modulus_GPa": {"HSE06": 69, "DD-r²SCAN": 71, "r²SCAN": 68}, "elastic_constants_in_HSE06_GPa": {"C11": 100, "C12": 54, "C44": 47}, "band_gap_eV": {"HSE06": 1.36, "DD-r²SCAN": 1.53, "r²SCAN": 1.03}, "gap_under_pressure_meV_per_GPa": {"HSE06": 88.6, "DD-r²SCAN": 87.6, "r²SCAN": 85.4}, "dipole_to_add_per_unit_charge_for_the_conduction_band_in_HSE06_eV": [6.1, 6.1, 6.1, 0.0, 0.0, 0.0]}, "states": [{"charge": 1, "net_spin_μB": 0, "structure_in_HSE06": {"point_group_within_0.04_Å": "3m", "in_words": "One H has 1 N at 1.02 Å, and lies 0.57 Å from a site of P, which in the perfect crystal has 4 neighbours at a mean 2.56 Å. One N has 1 H at 1.02 Å and 3 In at 2.25 Å, and lies 0.45 Å from a site of P, which in the perfect crystal has 4 neighbours at a mean 2.56 Å. The host's other largest moves are In by 0.67 Å.", "nearest_atoms_Å": ["H 0.29 -0.29 -0.29", "N -0.29 0.29 0.29", "In -1.46 1.46 -1.23", "In -1.46 -1.23 1.46", "In 1.23 1.46 1.46", "In 1.83 -1.83 -1.83"]}, "Bader_charges_and_volumes_in_HSE06": "H +0.28 e and 5.0 Å³; N -1.35 e and 17.8 Å³; the perfect host's In +0.99 e and 21.4 Å³; the perfect host's P -0.99 e and 30.0 Å³", "elastic_dipole_eV": {"HSE06": [-1.9, -1.9, -1.9, 2.8, -2.8, -2.8], "DD-r²SCAN": [-2.1, -2.1, -2.1, 2.7, -2.7, -2.7], "r²SCAN": [-2.0, -2.0, -2.0, 2.6, -2.6, -2.6]}, "relaxation_volume_Å3": {"HSE06": -4.5, "DD-r²SCAN": -4.8, "r²SCAN": -4.6}, "relaxation_volume_with_the_Fermi_level_at_the_conduction_band_Å3": {"HSE06": 9.7, "DD-r²SCAN": 9.2, "r²SCAN": 9.0}, "slopes_of_the_formation_energy": {"meV_per_%_of_biaxial_strain": {"(0 0 1), (0 1 0), (1 0 0)": {"HSE06": 18, "DD-r²SCAN": 19, "r²SCAN": 18}}, "meV_per_%_of_strain_under_uniaxial_stress": {"[1 1 0], [0 1 -1], [1 0 1]": {"HSE06": 38, "DD-r²SCAN": 37, "r²SCAN": 35}, "[1 -1 0], [1 0 -1], [0 1 1]": {"HSE06": -20, "DD-r²SCAN": -18, "r²SCAN": -17}}}}, {"charge": 0, "net_spin_μB": 1, "structure_in_HSE06": {"point_group_within_0.04_Å": "3m", "in_words": "One H has 1 N at 1.03 Å, and lies 0.44 Å from a site of P, which in the perfect crystal has 4 neighbours at a mean 2.56 Å. One N has 1 H at 1.03 Å and 3 In at 2.23 Å, and lies 0.59 Å from a site of P, which in the perfect crystal has 4 neighbours at a mean 2.56 Å. The largest moments, in μB, are 0.34 on In.", "nearest_atoms_Å": ["H 0.30 -0.30 -0.30", "N -0.30 0.30 0.30", "In -1.39 1.39 -1.30", "In -1.39 -1.30 1.39", "In 1.30 1.39 1.39", "In 1.64 -1.64 -1.64"]}, "Bader_charges_and_volumes_in_HSE06": "H +0.27 e and 4.1 Å³; N -1.38 e and 17.1 Å³", "elastic_dipole_eV": {"HSE06": [-2.7, -2.7, -2.7, 3.5, -3.5, -3.5], "DD-r²SCAN": [-2.9, -2.9, -2.9, 3.6, -3.6, -3.6], "r²SCAN": [-2.7, -2.7, -2.7, 3.4, -3.4, -3.4]}, "relaxation_volume_Å3": {"HSE06": -6.3, "DD-r²SCAN": -6.5, "r²SCAN": -6.4}, "slopes_of_the_formation_energy": {"meV_per_%_of_biaxial_strain": {"(0 0 1), (0 1 0), (1 0 0)": {"HSE06": 25, "DD-r²SCAN": 26, "r²SCAN": 25}}, "meV_per_%_of_strain_under_uniaxial_stress": {"[1 1 0], [0 1 -1], [1 0 1]": {"HSE06": 48, "DD-r²SCAN": 49, "r²SCAN": 46}, "[1 -1 0], [1 0 -1], [0 1 1]": {"HSE06": -23, "DD-r²SCAN": -23, "r²SCAN": -22}}}}], "levels": [{"transition": "(+1/0)", "above_the_valence_band_eV": {"HSE06": 1.3, "DD-r²SCAN": 1.25, "r²SCAN": 0.99}, "growth_of_its_distance_from_the_valence_band_meV_per_GPa": {"HSE06": -11, "DD-r²SCAN": -10, "r²SCAN": -11}, "growth_of_its_distance_from_the_conduction_band_meV_per_GPa": {"HSE06": 100, "DD-r²SCAN": 98, "r²SCAN": 96}}], "agreement_of_the_methods": "Each of the defect's volumes and slopes has 3 methods. Of the 11 that aren't close to zero, they agree on every sign, and their range is a median 7% of the largest size. They agree on the order of the charges' volumes.", "series_in_HSE06": {"hydrostatic_pressure": {"volume_change_%": [-1.5, 0.0, 1.5], "pressure_GPa": [1.08, 0.0, -1.0], "band_gap_eV": [1.456, 1.364, 1.272], "charge_+1": {"change_in_formation_energy_meV": [-31, 0, 27], "the_same_at_the_conduction_band_meV": [61, 0, -65], "mean_distance_from_H_to_its_1_nearest_N_Å": [1.022, 1.022, 1.022], "mean_distance_from_N_to_its_1_nearest_H_Å": [1.022, 1.022, 1.022]}, "charge_0": {"change_in_formation_energy_meV": [-43, 0, 39], "mean_distance_from_H_to_its_1_nearest_N_Å": [1.03, 1.03, 1.03], "mean_distance_from_N_to_its_1_nearest_H_Å": [1.03, 1.03, 1.03]}, "(+1/0)_above_the_valence_band_eV": [1.284, 1.296, 1.308], "notes": ["At +1.5%, (+1/0) lies in the conduction band, so the charge 0 isn't stable in the gap there, though the supercell holds it."]}, "biaxial_strain_on_(0 0 1)_unless_another_is_named": {"strain_%": [-2.0, -1.0, 0.0, 1.0, 2.0], "stress_GPa": [-2.05, -0.99, 0.0, 0.94, 1.82], "volume_change_per_unit_strain": 0.93, "band_gap_eV": [1.398, 1.384, 1.364, 1.24, 1.119], "rise_of_the_valence_top_beyond_its_mean_slope_meV": [75, 36, 0, 66, 127], "what_spin–orbit_coupling_would_add_to_that_rise_meV": [-3, -2, 0, -21, -28], "charge_+1": {"change_in_formation_energy_meV": [19, 13, 0, 80, 146], "the_same_at_the_conduction_band_meV": [53, 33, 0, -45, -99], "mean_distance_from_H_to_its_1_nearest_N_Å": [1.022, 1.022, 1.022, 1.022, 1.023], "mean_distance_from_N_to_its_1_nearest_H_Å": [1.022, 1.022, 1.022, 1.022, 1.023]}, "charge_0": {"change_in_formation_energy_meV": [-71, -30, 0, 21, 35], "mean_distance_from_H_to_its_1_nearest_N_Å": [1.029, 1.03, 1.03, 1.03, 1.03], "mean_distance_from_N_to_its_1_nearest_H_Å": [1.029, 1.03, 1.03, 1.03, 1.03]}, "(+1/0)_above_the_valence_band_eV": [1.206, 1.253, 1.296, 1.238, 1.185], "notes": ["At +2%, (+1/0) lies in the conduction band, so the charge 0 isn't stable in the gap there, though the supercell holds it."]}, "uniaxial_stress_along_[1 1 0]_unless_another_is_named": {"strain_%": [-1.0, 0.0, 1.0], "stress_GPa": [-0.97, 0.0, 0.94], "volume_change_per_unit_strain": 0.46, "band_gap_eV": [1.339, 1.364, 1.302], "rise_of_the_valence_top_beyond_its_mean_slope_meV": [51, 0, 32], "what_spin–orbit_coupling_would_add_to_that_rise_meV": [-18, 0, -8], "charge_+1": {"direction": ["[1 1 0]", null, "[1 -1 0]"], "change_in_formation_energy_meV": [13, 0, 9], "the_same_at_the_conduction_band_meV": [-12, 0, -53], "mean_distance_from_H_to_its_1_nearest_N_Å": [1.022, 1.022, 1.022], "mean_distance_from_N_to_its_1_nearest_H_Å": [1.022, 1.022, 1.022]}, "charge_0": {"direction": ["[1 1 0]", null, "[1 -1 0]"], "change_in_formation_energy_meV": [-49, 0, -26], "mean_distance_from_H_to_its_1_nearest_N_Å": [1.03, 1.03, 1.03], "mean_distance_from_N_to_its_1_nearest_H_Å": [1.03, 1.03, 1.03]}, "(+1/0)_above_the_valence_band_eV": [1.233, 1.296, 1.261]}}, "run_times": ["HSE06 relaxation and search for lower states of the perfect supercell, in the DFT code (256 atoms): 87 s on one H200.", "HSE06 relaxation and search for lower states, in the DFT code, 2 runs (257 atoms): 101 to 108 s each on one H200.", "HSE06 relaxations and searches for lower states under strain of the perfect supercell, in the DFT code, 3 runs (256 atoms): 165 to 314 s each on one H200.", "HSE06 relaxations and searches for lower states under strain of the perfect supercell, in the DFT code (256 atoms): 186 s on one H100.", "HSE06 relaxations and searches for lower states under strain, in the DFT code, 2 runs (257 atoms): 695 to 731 s each on one H200.", "DD-r²SCAN relaxation and search for lower states of the perfect supercell, in the DFT code (256 atoms): 119 s on one H200.", "DD-r²SCAN relaxation and search for lower states, in the DFT code, 2 runs (257 atoms): 127 to 132 s each on one H200.", "r²SCAN relaxation and search for lower states of the perfect supercell, in the DFT code (256 atoms): 238 s on 32 vCPUs (AMD EPYC).", "r²SCAN relaxation and search for lower states, in the DFT code, 2 runs (257 atoms): 280 to 460 s each on 32 vCPUs (AMD EPYC)."]}